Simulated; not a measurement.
{"property": "local vibrational modes of a defect", "host": "α-Al₂O₃", "formula": "Al2O3", "defect": "C on a site of Al paired with F on a site of O", "symbol": "C_Al–F_O", "charge": "+3", "space_group_of_the_host": "R-3c", "series": ["Local modes of C on a site of Al paired with another defect, in α-Al₂O₃", "Local modes of C_Al–F_O in α-Al₂O₃, by charge", "Local modes of C_Al–F_O(+3) across hosts"], "method": "Every value is calculated by DFT, and not measured, in the plane-wave PAW program VASP 6.6.1, and is in the meta-GGA r²SCAN unless it's under another method's name. The cell has 80 sites, on the lattice of r²SCAN in our DFT code, with one mean-value k-point, a cutoff of 500 eV and the PAW files Al, C_GW_new, F_GW_new and O_GW_new. Its charge has a uniform background, and its forces no correction for that. Each run began with a rough one in PBEsol, from neutral atoms, whose mismatch in charge can set off a BRMIX warning there. The form and spin that it starts from were the lowest at this charge in HSE06, in a search of many sites, shapes and spins in our DFT code, on an earlier build, in which this charge is stable for some Fermi levels. That leaves out states whose carrier spreads into the host's bands. Such a search misses a lower form in about 4% of cases. r²SCAN relaxed that start, and moved each light atom (C#1 and F#2) by ±0.02 Å along three axes. The other force constants began as the perfect supercell's in r²SCAN, with guessed springs for new bonds. Those that a local mode needs were then calculated, by further moves along it, until at least 95% of it lay along calculated moves. That analysis is by our own code. To compare methods, the screened hybrid HSE06 and the GGAs PBEsol and RPBE were each set to relax the defect in that cell, and to move it there along the highest of those modes, up to three (only the highest of a degenerate set), allowing for a small change in their shape. All keep that one lattice. Each method's own would change its values. There is no dispersion term, spin–orbit coupling, temperature or zero-point expansion of the lattice.", "lab_check": "For modes of heavier atoms, r²SCAN passed a check against 45 measured lines in semiconductors, with none in an oxide. It found no mode for one. Its harmonic values of the rest were 2.0% off on average and 9% at worst, and its changes between defects in one host were 8% off, with the right sign in 269 of the 270 that were over 3%. HSE06 was about 2% off, and PBEsol and RPBE 3 to 4% too low. Over both H and heavier atoms, 45 isotope shifts were 4.6% off. Most of the measured lines were read in abstracts, reviews and tables, and no mode in a gap of the host's bands was among them.", "known_error": "In 95 defects in oxides, nitrides and other crystals with wide gaps, a cell of about twice this size changed local modes by 0.5% on average and 2.6% at most, but for one that relaxed otherwise. A 2×2×2 k-mesh changed those of about 120 defects by 0.2% on average and 3% at most. Harder PAW files at 950 eV changed 115 defects' modes by 0.5% on average and 7% at most. Moving every atom changed three defects' by at most 0.2%. A mode near a band's edge can count as local in one cell and not in another, and one can be missed if it's weakly localised, above all in a gap, or if it lies mostly on a displaced neighbour. Under 1,000 cm⁻¹ HSE06's values, which come from its forces, are now and then rough. ", "definitions": "A local mode here lies outside the perfect crystal's phonon bands (over 1% above their top, or in a gap and 2.5% clear of them), and has at least 30% of its kinetic energy on the light atoms and their neighbours. The defect's other atoms may have modes of their own, which are given apart, and only where they were calculated and lie over 2% above the bands. The point group is that of the atoms within about 3 Å of the defect, to 0.05 Å. Modes that it makes degenerate are given as one, at their mean, since the cell's shape and its k-points can split them, and can lower the point group too. Wavenumbers are harmonic unless they're called anharmonic, and are for each element's commonest isotope. Whether a mode shows in infrared absorption or Raman scattering isn't calculated. A light atom's force constants and own wavenumbers are with every other atom held, along its three principal axes, and aren't lines of a spectrum. Its quartiles are those of the wavenumbers among which its kinetic energy along that axis is shared once all atoms move. Inside the host's bands these are rough, since they rest mostly on the perfect crystal's force constants, and are no sharp lines. A small v is a vacancy.", "notes": ["In the search this charge was not stable in r²SCAN, so it may not occur in equilibrium."], "structure_in_r²SCAN": {"shape": "One C lies 0.81 Å from a 6-fold site of Al, with 3 O at 1.30 Å. One F lies on a 4-fold site of O, with 3 Al at 1.86 to 2.15 Å. Those two atoms are 2.74 Å apart.", "point_group": "C1", "atoms_Å": {"C#1": "0.000 0.000 0.000", "F#2": "0.810 -1.385 -2.216", "O#3": "1.297 -0.011 0.024", "O#4": "-0.653 1.122 0.025", "O#5": "-0.653 -1.124 -0.026", "Al#6": "2.422 -1.462 -1.292", "Al#7": "-0.037 -2.835 -3.038", "Al#8": "-0.028 0.100 -3.518", "O#9": "-3.116 0.096 -4.260", "O#10": "-1.589 -0.041 -2.351"}, "largest_force_left_eV/Å": 0.007}, "electrons_in_r²SCAN": {"net_spin_μB": 1, "moments_in_the_atoms'_spheres_μB": {"O#9": 0.19, "O#10": 0.54}, "least_gap_within_one_spin_at_the_k_point_eV": 0.45, "energies_of_other_net_spins_above_it_unrelaxed_eV": {"3 μB": 5.18}}, "top_of_the_host's_phonon_bands_in_r²SCAN": "877 cm⁻¹, from the force constants of a perfect cell of 190 sites. Those lack the long-range field of the longest longitudinal optical waves, which may lie higher, or in a gap. Without that field a gap among the optical bands can also close, and a mode in it then isn't listed.", "local_modes": [{"r²SCAN_wavenumber_cm⁻¹": 1402, "degeneracy": 1, "lies": "60% above the host's phonon bands", "shares_of_its_kinetic_energy": {"C#1": 0.75, "O#4": 0.12, "O#3": 0.09}, "moves_for_a_longest_of_1": {"C#1": "0.80 -0.61 0.00", "O#3": "-0.30 0.04 0.00", "O#4": "-0.21 0.28 0.01", "O#5": "-0.05 0.09 0.00"}, "changes_of_bonds_with_those_moves": {"C#1–O#3": -1.1, "C#1–O#4": 1.27, "C#1–O#5": -0.18}, "direction_of_C#1's_move": "90° from the c axis", "isotopes_in_r²SCAN": [{"change": "¹³C in place of ¹²C at C#1", "wavenumber_cm⁻¹": 1361, "shift_cm⁻¹": -41.0}], "by_method_cm⁻¹": {"r²SCAN": 1402, "HSE06": 1446, "PBEsol": 1393, "RPBE": 1378}, "methods'_range_as_%_of_their_mean": 4.8}, {"r²SCAN_wavenumber_cm⁻¹": 1389, "degeneracy": 1, "lies": "58% above the host's phonon bands", "shares_of_its_kinetic_energy": {"C#1": 0.75, "O#5": 0.14, "O#3": 0.06, "O#4": 0.03}, "moves_for_a_longest_of_1": {"C#1": "0.61 0.79 0.04", "O#3": "-0.24 -0.08 -0.01", "O#4": "0.01 -0.16 0.00", "O#5": "-0.18 -0.32 -0.01"}, "changes_of_bonds_with_those_moves": {"C#1–O#3": -0.83, "C#1–O#4": -0.53, "C#1–O#5": 1.36}, "direction_of_C#1's_move": "88° from the c axis", "isotopes_in_r²SCAN": [{"change": "¹³C in place of ¹²C at C#1", "wavenumber_cm⁻¹": 1349, "shift_cm⁻¹": -40.6}, {"change": "¹⁸O in place of ¹⁶O at O#5", "wavenumber_cm⁻¹": 1379, "shift_cm⁻¹": -10.1}], "by_method_cm⁻¹": {"r²SCAN": 1389, "HSE06": 1433, "PBEsol": 1380, "RPBE": 1366}, "methods'_range_as_%_of_their_mean": 4.8}, {"r²SCAN_wavenumber_cm⁻¹": 1045, "degeneracy": 1, "lies": "19% above the host's phonon bands", "motion": "It's mostly a motion of other atoms, with under a tenth of its kinetic energy on C#1 and F#2.", "shares_of_its_kinetic_energy": {"O#5": 0.34, "O#4": 0.33, "O#3": 0.33}, "moves_for_a_longest_of_1": {"O#3": "0.98 0.03 0.04", "O#4": "-0.51 0.85 0.04", "O#5": "-0.49 -0.87 0.00"}, "changes_of_bonds_with_those_moves": {"C#1–O#3": 0.97, "C#1–O#4": 0.99, "C#1–O#5": 1.01}, "by_method_cm⁻¹": {"r²SCAN": 1045, "HSE06": 1074, "PBEsol": 1033, "RPBE": 1027}, "methods'_range_as_%_of_their_mean": 4.5}], "light_atoms_in_r²SCAN": [{"atom": "C#1", "neighbours_Å": {"O#3": 1.297, "O#4": 1.298, "O#5": 1.3}, "principal_axes": [{"axis": "-0.82 0.57 0.00", "force_constant_eV/Å²": 67.2, "own_wavenumber_cm⁻¹": 1234, "quartiles_cm⁻¹": [870, 1400, 1400]}, {"axis": "0.57 0.82 0.04", "force_constant_eV/Å²": 65.8, "own_wavenumber_cm⁻¹": 1222, "quartiles_cm⁻¹": [870, 1390, 1390]}, {"axis": "0.02 0.03 -1.00", "force_constant_eV/Å²": 24.0, "own_wavenumber_cm⁻¹": 738, "quartiles_cm⁻¹": [620, 830, 830]}]}, {"atom": "F#2", "neighbours_Å": {"Al#6": 1.859, "Al#7": 1.869, "Al#8": 2.145}, "principal_axes": [{"axis": "-0.63 -0.45 -0.63", "force_constant_eV/Å²": 15.1, "own_wavenumber_cm⁻¹": 465, "quartiles_cm⁻¹": [420, 480, 500]}, {"axis": "-0.59 0.81 0.01", "force_constant_eV/Å²": 8.98, "own_wavenumber_cm⁻¹": 359, "quartiles_cm⁻¹": [280, 320, 390]}, {"axis": "-0.51 -0.38 0.77", "force_constant_eV/Å²": 6.74, "own_wavenumber_cm⁻¹": 311, "quartiles_cm⁻¹": [270, 290, 310]}]}], "bonds_by_method_Å": {"mean from C#1 to O#3, O#4 and O#5": {"r²SCAN": 1.298, "HSE06": 1.292, "PBEsol": 1.302, "RPBE": 1.306}, "mean from F#2 to Al#6 and Al#7": {"r²SCAN": 1.864, "HSE06": 1.863, "PBEsol": 1.874, "RPBE": 1.876}}, "host_crystal": {"primitive_cell_Å": ["-4.7596 0.0000 0.0000", "2.3798 -4.1219 0.0000", "-2.3798 1.3740 4.3321"], "supercell_matrices": {"80 sites": [[-2, -2, 0], [-2, 0, 0], [0, 0, -2]]}}, "run_times": ["r²SCAN relaxation, force constants and local modes, in VASP, in the small cell (80 atoms): 3,061 s on 16 vCPUs (AMD EPYC).", "HSE06 relaxation and displacements, in VASP, in the small cell (80 atoms): 2,781 s on 32 vCPUs (Intel Xeon).", "PBEsol relaxation and displacements, in VASP, in the small cell (80 atoms): 952 s on 16 vCPUs (AMD EPYC).", "RPBE relaxation and displacements, in VASP, in the small cell (80 atoms): 548 s on 16 vCPUs (AMD EPYC).", "r²SCAN single point at another spin, in VASP, in the small cell (80 atoms): 122 s on 16 vCPUs (Intel Xeon)."]}